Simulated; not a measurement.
{"formula": "La4Zr3O12", "space_group": "P-1", "property": "elastic stiffness", "method": {"name": "r²SCAN, from the stresses under strains of about 1% with the atoms relaxed, at 0 K", "program": "dft", "known_error": "In our tests of r²SCAN on semiconductors and insulators without moments, the bulk modulus was typically 6% from the measured one (167 crystals), and the shear modulus 4%, mostly too high (57)."}, "notes": ["The constants are the independent ones, in Voigt's notation, with x along a and y in the plane of a and b.", "The first three moduli are a polycrystal's, as Hill's means of Reuss's and Voigt's bounds, and they give the sound speeds and the Debye temperature. The hydrostatic bulk modulus is a single crystal's, in the limit of zero pressure. The minimum conductivity is Cahill's estimate of what vibrations alone would carry in the same solid fully disordered, at high temperature, and isn't the crystal's.", "An elastically stable crystal can still have unstable vibrations.", "The remaining notes are on the crystal's structure and ground state.", "The gap in r²SCAN is typically 20 to 30% too narrow, by our tests."], "caution": "The crystal's structure or ground state is in some doubt; see the notes after the results.", "values": {"bulk_modulus_GPa": 154, "shear_modulus_GPa": 66.3, "young_modulus_GPa": 174, "poisson_ratio": 0.31, "elastically_stable": true, "elastic_constants_GPa": {"C11": 233, "C12": 125, "C13": 115, "C22": 252, "C23": 106, "C33": 218, "C44": 70.6, "C55": 65.4, "C66": 84.0, "C14": -1.5, "C15": -0.4, "C16": -2.1, "C24": 12.8, "C25": -3.6, "C26": -12.8, "C34": 12.0, "C35": -2.7, "C36": -0.3, "C45": 7.7, "C46": 2.5, "C56": 6.8}, "density_g_per_cm3": 5.96, "hydrostatic_bulk_modulus_GPa": 153, "bulk_modulus_bounds_GPa": [153, 155], "shear_modulus_bounds_GPa": [64.9, 67.7], "universal_anisotropy_index": 0.23, "bulk_over_shear_modulus": 2.32, "young_moduli_along_x_y_z_GPa": [146, 169, 149], "linear_compressibilities_along_x_y_z_per_TPa": [1.93, 1.95, 2.67], "longitudinal_sound_speed_km_per_s": 6.38, "transverse_sound_speed_km_per_s": 3.34, "mean_sound_speed_km_per_s": 3.73, "debye_temperature_K": 451, "minimum_lattice_thermal_conductivity_W_per_m_K": 1.2}, "structure": {"cell": {"a": 6.545, "b": 6.63, "c": 6.856, "alpha": 99.53, "beta": 97.07, "gamma": 100.71}, "sites": [["La", "2i", 0.2941, 0.1359, 0.6011], ["La", "2i", 0.3801, 0.701, 0.871], ["Zr", "1a", 0, 0, 0], ["Zr", "2i", 0.1546, 0.5958, 0.3372], ["O", "2i", 0.006, 0.3111, 0.1427], ["O", "2i", 0.0803, 0.8875, 0.2807], ["O", "2i", 0.1611, 0.4363, 0.5769], ["O", "2i", 0.3059, 0.0599, 0.9381], ["O", "2i", 0.3943, 0.8055, 0.5568], ["O", "2i", 0.4108, 0.5848, 0.1891]], "relaxed_in": "r²SCAN", "starting_structure": "a guess, made by putting other elements into another crystal's structure, and relaxing or resizing it with learned potentials"}, "ground_state": {"method": "r²SCAN", "program": "dft", "energy_above_hull_meV_per_atom": 41, "magnetic_order": "none"}, "notes_on_the_results": {"notes": ["The remaining notes are on the crystal's structure and ground state.", "Learned potentials relaxed some other structures of this formula and put them higher, and DFT didn't calculate them, so one may still be lower."]}, "run_times": {"this_property": ["r²SCAN relaxation in a fixed cell for the elastic constants, 13 runs (19 atoms, 75 k-points): from 16 s to 25 s (both of those: 5 steps) on 16 vCPUs (AMD EPYC), summing to 4.6 min."]}}